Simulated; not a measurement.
{"series": "Adsorption of Ta(NtBu)(NEt2)3 on bare oxides", "what_changes": "the oxide", "about": "These values are gathered from the members' own records, and the series may have further members that aren't given here. A pair of members is compared in the methods that have both. The methods disagree on it if two put it in opposite orders, each by more than any stated margin, and it's otherwise too close to tell if one is within that margin. Signs are counted likewise. A percentage is null where the mean size is within the margin. Agreement between methods doesn't show that they're right.", "quantities": [{"quantity": "adsorption energy, in eV", "methods_and_checks": ["Plane-wave PAW DFT, with one adsorbate in a periodic slab's cell. A learned potential proposed the poses, r²SCAN+rVV10 relaxed the best, and the other functionals took its lowest structure, which they relaxed again on metals and left as it was elsewhere, so another form may be lower in them. Each value is for the lowest structure found in which the adsorbate stays whole, counted from the clean slab and the free adsorbate, and is negative for binding. A member that reacted in every start, or in effect in its lowest structure, is missing. Reactions weren't searched for and no barrier was calculated, so a member with no remark on a lower product may be only metastable too. Members can also differ in their cell, as each one's coverage shows, and unlike surfaces in their slab's thickness and in how fully they're ended."], "members": [{"member": "bare MgO(100)", "note": "0.6 per nm²; no bond to the surface; its class is unchecked against measurements", "r²SCAN+rVV10": -1.15, "rev-vdW-DF2": -0.88, "RPBE-D3": -1.59, "HSE06-D3": -1.72, "ωB97M-V": -1.26}, {"member": "bare α-Al₂O₃(0001)", "note": "0.7 per nm²; Ta bonded to the surface's O at 2.18 Å, with 1 Ta–N bond much stretched; its class is unchecked against measurements; its own record has a doubt", "r²SCAN+rVV10": -3.99, "rev-vdW-DF2": -3.43, "RPBE-D3": -3.74, "HSE06-D3": -4.41, "ωB97M-V": -4.26}, {"member": "bare anatase TiO₂(101)", "note": "0.5 per nm²; N bonded to the surface's Ti at 2.15 Å; its class is unchecked against measurements", "r²SCAN+rVV10": -1.71, "rev-vdW-DF2": -1.24, "RPBE-D3": -1.59, "HSE06-D3": -2.02, "ωB97M-V": -1.82}, {"member": "bare Cu₂O(111)", "note": "0.8 per nm²; Ta bonded to the surface's O at 2.27 Å; counted from a metastable form of the clean slab; its class is unchecked against measurements", "r²SCAN+rVV10": -2.92, "rev-vdW-DF2": -2.31, "RPBE-D3": -3.11, "HSE06-D3": -3.23, "ωB97M-V": -3.02}, {"member": "bare wurtzite ZnO(10-10)", "note": "0.5 per nm²; Ta bonded to the surface's O at 2.11 Å; its class is unchecked against measurements", "r²SCAN+rVV10": -3.17, "rev-vdW-DF2": -2.46, "RPBE-D3": -3.09, "HSE06-D3": -3.17, "ωB97M-V": -3.35}, {"member": "bare β-Ga₂O₃(010)", "note": "0.5 per nm²; Ta bonded to the surface's O at 2.27 Å; counted from a metastable form of the clean slab; its class is unchecked against measurements", "r²SCAN+rVV10": -4.09, "rev-vdW-DF2": -3.23, "RPBE-D3": -3.01, "HSE06-D3": -4.03, "ωB97M-V": -4.21}, {"member": "bare bixbyite Y₂O₃(111)", "note": "0.5 per nm²; Ta bonded to the surface's O at 2.19 Å; its class is unchecked against measurements", "r²SCAN+rVV10": -2.9, "rev-vdW-DF2": -2.33, "RPBE-D3": -2.47, "HSE06-D3": -3.25, "ωB97M-V": -3.17}, {"member": "bare monoclinic ZrO₂(-111)", "note": "0.6 per nm²; N bonded to the surface's Zr at 2.33 Å; the search also met a lower product of a reaction, at -2.96 eV in r²SCAN+rVV10; its class is unchecked against measurements", "r²SCAN+rVV10": -2.9, "rev-vdW-DF2": -2.24, "RPBE-D3": -2.29, "HSE06-D3": -3.29, "ωB97M-V": -3.31}, {"member": "bare bixbyite In₂O₃(111)", "note": "0.6 per nm²; Ta bonded to the surface's O at 2.31 Å; its class is unchecked against measurements", "r²SCAN+rVV10": -2.64, "rev-vdW-DF2": -1.84, "RPBE-D3": -1.74, "HSE06-D3": -2.67, "ωB97M-V": -2.81}, {"member": "bare rutile SnO₂(110)", "note": "0.6 per nm²; Ta bonded to the surface's O at 2.11 Å; on a denser k-mesh than usual; this state may have a partly filled band, so its energy may depend more than usual on the coverage; its class is unchecked against measurements; its own record has a doubt", "r²SCAN+rVV10": -3.1, "rev-vdW-DF2": -2.78, "RPBE-D3": -2.49}, {"member": "bare hexagonal La₂O₃(0001)", "note": "0.6 per nm²; Ta bonded to the surface's O at 2.00 Å; its class is unchecked against measurements", "r²SCAN+rVV10": -1.9, "rev-vdW-DF2": -1.26, "RPBE-D3": -1.12, "HSE06-D3": -2.5, "ωB97M-V": -1.99}, {"member": "bare monoclinic HfO₂(-111)", "note": "0.6 per nm²; Ta bonded to the surface's O at 2.20 Å; its class is unchecked against measurements", "r²SCAN+rVV10": -2.84, "rev-vdW-DF2": -2.12, "RPBE-D3": -2.19, "HSE06-D3": -2.99, "ωB97M-V": -3.17}], "agreement": {"margin": 0.05, "all methods": {"on_each_member's_sign": {"agree": 12, "disagree": 0}, "on_each_pair's_order": {"agree": 49, "disagree": 14, "too_close_to_tell": 3}}, "rev-vdW-DF2 against r²SCAN+rVV10": {"on_each_member's_sign": {"agree": 12, "disagree": 0}, "on_each_pair's_order": {"agree": 60, "disagree": 2, "too_close_to_tell": 4}, "mean_difference": 0.599, "mean_absolute_difference_as_percent_of_the_mean_size": 21.6, "mean_absolute_difference_in_changes_between_members_as_percent_of_their_mean_size": 21.2}, "RPBE-D3 against r²SCAN+rVV10": {"on_each_member's_sign": {"agree": 12, "disagree": 0}, "on_each_pair's_order": {"agree": 54, "disagree": 6, "too_close_to_tell": 6}, "mean_difference": 0.407, "mean_absolute_difference_as_percent_of_the_mean_size": 18.4, "mean_absolute_difference_in_changes_between_members_as_percent_of_their_mean_size": 55.0}, "HSE06-D3 against r²SCAN+rVV10": {"on_each_member's_sign": {"agree": 11, "disagree": 0}, "on_each_pair's_order": {"agree": 48, "disagree": 4, "too_close_to_tell": 3}, "mean_difference": -0.279, "mean_absolute_difference_as_percent_of_the_mean_size": 10.6, "mean_absolute_difference_in_changes_between_members_as_percent_of_their_mean_size": 25.7}, "ωB97M-V against r²SCAN+rVV10": {"on_each_member's_sign": {"agree": 11, "disagree": 0}, "on_each_pair's_order": {"agree": 48, "disagree": 1, "too_close_to_tell": 6}, "mean_difference": -0.196, "mean_absolute_difference_as_percent_of_the_mean_size": 7.1, "mean_absolute_difference_in_changes_between_members_as_percent_of_their_mean_size": 12.0}}}]}